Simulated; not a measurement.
{"property": "how strain changes a point defect's energies", "host": "4H-SiC", "formula": "SiC", "defect": "N on a site of C paired with an interstitial N", "symbol": "N_C–N_i", "method": "Plane-wave PAW DFT, in a supercell of 400 sites with one k-point at Γ, Gaussian smearing of 0.01 eV and no symmetry, at 0 K and without vibrations, dispersion or spin–orbit coupling. Each charge starts from its own lowest site, structure and spin, which a search of many sites, rebonded shapes and random moves had found in r²SCAN and HSE06, without strain and with an older build. HSE06 relaxed the atoms to 0.005 eV/Å without strain, and to 0.01 at each strain of the series. DD-r²SCAN and r²SCAN each moved the atoms again, without strain. Each method has its own lattice and elastic constants, and its cutoff's middle is 510 eV in HSE06, 570 eV in DD-r²SCAN and 570 eV in r²SCAN. DD-r²SCAN is a dielectric-dependent global hybrid on r²SCAN, whose 15.1% of exact exchange is the inverse of r²SCAN's optical permittivity. G₀W₀ gives only the slope of the host's gap, on r²SCAN's orbitals and lattice and among 6×6×2 k-points. Each relaxed cell was searched for lower electronic states, with an open shell's net spin held. A strained one starts from the unstrained structure and magnetic order, so another form may come lower under strain. Dipoles come from the stress less the perfect supercell's, averaged over the defect's own symmetry. Charged formation energies have Kumagai and Oba's correction, with r²SCAN's static permittivity and its slope in the strain. Their dipoles take the band edge's own slope, in place of the program's estimated offset.", "known_error": "Against measurements, and as a share of their mean size, HSE06 missed the volumes of 12 dopants in Si, Ge, GaAs and diamond by 20% on average, the pressure shifts of 16 levels in Si, Ge, GaAs and InP by 19%, and the traceless dipoles of 6 defects in Si and diamond by 26%, with every clear sign right. Most of those levels' shifts are largely the band's own. No other host was checked, and so no oxide or nitride.", "definitions": "Strain and stress are positive in tension. The conventional cell's a lies along x and its b in the plane of x and y, and tensors are listed as xx, yy, zz, yz, xz and xy. The elastic dipole is minus the formation energy's slope in the strain, with the atoms' chemical potentials fixed. The relaxation volume is that energy's slope in the pressure, where 1 Å³ is 6.24 meV/GPa. It's the crystal's change of volume at a fixed number of sites. An atom's listed neighbours are only its nearest, and may leave out bonds that are over about a tenth longer. A charged defect's values depend on where its electrons go, and have the Fermi level tied to the valence band's top unless they name the conduction band. Where a strain splits either edge, dipoles and slopes take its mean, while the series takes the highest valence state and the lowest conduction one. Under biaxial strain the crystal is a film on the named plane with a free face, and under uniaxial stress a bar along the named direction with free sides, both by linear elasticity. Slopes are for the printed orientation under each equivalent plane or direction. The series takes at each sign the one that lowers the energy most, as if the defect could turn. Each charge is oriented and turned by itself, so the difference of two charges' printed slopes needn't be a level's. The values hold only for the printed form and its copies under the host's symmetry. Any form on an unlike site or along an unlike bond (basal instead of along c, or the reverse) wasn't strained, though it can lie close in energy and have slopes of the other sign.", "notes": ["At the charge +2: In the search this pair lay above its separated parts at every Fermi level, so it isn't bound, and would last only while they can't move."], "host_crystal": {"space_group": "P6_3mc", "a_b_c_Å": {"HSE06": [3.073, 3.073, 10.056], "DD-r²SCAN": [3.069, 3.069, 10.048], "r²SCAN": [3.078, 3.078, 10.077]}, "volume_per_atom_Å3": {"HSE06": 10.28, "DD-r²SCAN": 10.25, "r²SCAN": 10.33}, "bulk_modulus_GPa": {"HSE06": 232, "DD-r²SCAN": 235, "r²SCAN": 227}, "elastic_constants_in_HSE06_GPa": {"C11": 528, "C12": 115, "C13": 57, "C33": 577, "C44": 171, "C66": 207}, "band_gap_eV": {"HSE06": 3.15, "DD-r²SCAN": 3.51, "r²SCAN": 2.61}, "gap_under_pressure_meV_per_GPa": {"HSE06": 2.3, "DD-r²SCAN": 3.0, "r²SCAN": 2.3, "G₀W₀": 4.4}, "dipole_to_add_per_unit_charge_for_the_conduction_band_in_HSE06_eV": [-2.6, -2.6, 6.8, 0.0, 0.0, 0.0]}, "states": [{"charge": 2, "net_spin_μB": 0, "structure_in_HSE06": {"point_group_within_0.1_Å": "m", "in_words": "One N has 1 C at 1.32 Å and 2 Si at 1.71 to 1.80 Å, and lies 0.74 Å from a site of C, which in the perfect crystal has 4 neighbours at a mean 1.88 Å. One N has 4 Si at 1.82 to 1.92 Å, and lies 0.15 Å from a site of C, which in the perfect crystal has 4 neighbours at a mean 1.88 Å. One C has 1 N at 1.32 Å and 2 Si at 1.84 Å, and lies 0.58 Å from a site of C, which in the perfect crystal has 4 neighbours at a mean 1.88 Å.", "nearest_atoms_Å": ["N 0.00 1.21 -1.72", "C 0.00 -1.12 1.27", "N 0.00 -0.10 0.44", "Si 0.00 -0.54 -1.21", "Si 0.00 1.36 1.50", "Si 1.70 -1.71 1.69", "Si -1.70 -1.71 1.69", "Si 0.00 1.17 -3.59", "Si -1.56 2.06 -0.99", "Si 1.57 2.06 -0.99"]}, "Bader_charges_and_volumes_in_HSE06": "N -1.99 e and 11.7 Å³; N -2.38 e and 13.9 Å³; C -0.59 e and 10.1 Å³; the perfect host's C -2.87 e and 16.3 Å³; the perfect host's Si +2.87 e and 4.3 Å³", "elastic_dipole_eV": {"HSE06": [7.0, 20.3, 5.4, -7.2, 0.0, 0.0], "DD-r²SCAN": [6.9, 20.7, 5.4, -7.5, 0.0, 0.0], "r²SCAN": [7.3, 20.9, 5.3, -7.2, 0.0, 0.0]}, "relaxation_volume_Å3": {"HSE06": 7.5, "DD-r²SCAN": 7.5, "r²SCAN": 7.9}, "relaxation_volume_with_the_Fermi_level_at_the_conduction_band_Å3": {"HSE06": 8.2, "DD-r²SCAN": 8.4, "r²SCAN": 8.6}, "slopes_of_the_formation_energy": {"meV_per_%_of_biaxial_strain": {"(0 0 1)": {"HSE06": -262, "DD-r²SCAN": -266, "r²SCAN": -273}}, "meV_per_%_of_strain_under_uniaxial_stress": {"[1 0 0]": {"HSE06": -23, "DD-r²SCAN": -24, "r²SCAN": -27}, "[1 1 0], [0 1 0]": {"HSE06": -144, "DD-r²SCAN": -147, "r²SCAN": -150}}}}, {"charge": 1, "net_spin_μB": 1, "structure_in_HSE06": {"point_group_within_0.04_Å": "m", "in_words": "One N has 1 C at 1.38 Å and 2 Si at 1.67 to 1.72 Å, and lies 0.82 Å from a site of C, which in the perfect crystal has 4 neighbours at a mean 1.88 Å. One N has 4 Si at 1.84 to 1.92 Å, and lies 0.18 Å from a site of C, which in the perfect crystal has 4 neighbours at a mean 1.88 Å. One C has 1 N at 1.38 Å and 2 Si at 1.80 Å, and lies 0.57 Å from a site of C, which in the perfect crystal has 4 neighbours at a mean 1.88 Å. The largest moments, in μB, are 0.49 on C and 0.10 on N.", "nearest_atoms_Å": ["N 0.00 1.21 -1.70", "C 0.00 -1.17 1.23", "N 0.00 -0.03 0.46", "Si 0.00 -0.56 -1.12", "Si 0.00 1.32 1.52", "Si 1.65 -1.74 1.69", "Si -1.65 -1.74 1.69", "Si 0.00 1.15 -3.54", "Si 1.56 2.04 -0.95", "Si -1.56 2.04 -0.95"]}, "Bader_charges_and_volumes_in_HSE06": "N -2.04 e and 11.5 Å³; N -2.38 e and 13.9 Å³; C -1.08 e and 11.3 Å³", "elastic_dipole_eV": {"HSE06": [5.6, 24.1, 5.6, -8.3, 0.0, 0.0], "DD-r²SCAN": [5.6, 24.5, 5.8, -8.6, 0.0, 0.0], "r²SCAN": [5.8, 24.4, 5.8, -8.4, 0.0, 0.0]}, "relaxation_volume_Å3": {"HSE06": 8.1, "DD-r²SCAN": 8.1, "r²SCAN": 8.4}, "relaxation_volume_with_the_Fermi_level_at_the_conduction_band_Å3": {"HSE06": 8.5, "DD-r²SCAN": 8.6, "r²SCAN": 8.8}, "slopes_of_the_formation_energy": {"meV_per_%_of_biaxial_strain": {"(0 0 1)": {"HSE06": -286, "DD-r²SCAN": -290, "r²SCAN": -291}}, "meV_per_%_of_strain_under_uniaxial_stress": {"[1 0 0]": {"HSE06": -2, "DD-r²SCAN": -2, "r²SCAN": -5}, "[1 1 0], [0 1 0]": {"HSE06": -169, "DD-r²SCAN": -173, "r²SCAN": -172}}}}, {"charge": 0, "net_spin_μB": 0, "structure_in_HSE06": {"point_group_within_0.1_Å": "m", "in_words": "One N has 1 N at 1.39 Å and 2 Si at 1.71 Å, and lies 0.68 Å from a site of C, which in the perfect crystal has 4 neighbours at a mean 1.88 Å. One N has 1 N at 1.39 Å and 2 Si at 1.69 to 1.71 Å, and lies 0.73 Å from a site of C, which in the perfect crystal has 4 neighbours at a mean 1.88 Å.", "nearest_atoms_Å": ["N 0.00 -0.60 0.35", "N 0.00 0.60 -0.35", "Si 0.00 0.15 -1.97", "Si 0.00 2.00 0.63", "Si 1.59 -1.05 0.79", "Si -1.59 -1.05 0.79"]}, "Bader_charges_and_volumes_in_HSE06": "N -1.61 e and 11.0 Å³; N -1.60 e and 10.9 Å³", "elastic_dipole_eV": {"HSE06": [3.5, 25.8, 9.7, -9.0, 0.0, 0.0], "DD-r²SCAN": [3.5, 26.4, 9.9, -9.3, 0.0, 0.0], "r²SCAN": [3.5, 26.0, 9.7, -9.2, 0.0, 0.0]}, "relaxation_volume_Å3": {"HSE06": 9.0, "DD-r²SCAN": 9.0, "r²SCAN": 9.2}, "slopes_of_the_formation_energy": {"meV_per_%_of_biaxial_strain": {"(0 0 1)": {"HSE06": -274, "DD-r²SCAN": -281, "r²SCAN": -277}}, "meV_per_%_of_strain_under_uniaxial_stress": {"[1 0 0]": {"HSE06": 26, "DD-r²SCAN": 26, "r²SCAN": 24}, "[1 1 0], [0 1 0]": {"HSE06": -176, "DD-r²SCAN": -181, "r²SCAN": -179}}}}], "levels": [{"transition": "(+2/+1)", "notes": ["In r²SCAN it lies outside the gap."], "above_the_valence_band_eV": {"HSE06": 0.38, "DD-r²SCAN": 0.41, "r²SCAN": -0.01}, "growth_of_its_distance_from_the_valence_band_meV_per_GPa": {"HSE06": 4, "DD-r²SCAN": 4, "r²SCAN": 4}, "growth_of_its_distance_from_the_conduction_band_meV_per_GPa": {"HSE06": -1, "DD-r²SCAN": -1, "r²SCAN": -1}}, {"transition": "(+1/0)", "notes": ["These charges' lowest forms are different centres, on unlike sites. So this level and its shifts hold only if the defect can move from one to the other."], "above_the_valence_band_eV": {"HSE06": 0.76, "DD-r²SCAN": 0.96, "r²SCAN": 0.46}, "growth_of_its_distance_from_the_valence_band_meV_per_GPa": {"HSE06": 5, "DD-r²SCAN": 6, "r²SCAN": 5}, "growth_of_its_distance_from_the_conduction_band_meV_per_GPa": {"HSE06": -3, "DD-r²SCAN": -3, "r²SCAN": -3}}], "agreement_of_the_methods": "Each of the defect's volumes and slopes has 3 methods. Of the 15 that aren't close to zero, they agree on every sign, and their range is a median 4% of the largest size. They agree on the order of the charges' volumes.", "series_in_HSE06": {"hydrostatic_pressure": {"volume_change_%": [-1.5, 0.0, 1.5], "pressure_GPa": [3.6, 0.0, -3.38], "band_gap_eV": [3.153, 3.146, 3.138], "charge_+2": {"change_in_formation_energy_meV": [166, 0, -159], "the_same_at_the_conduction_band_meV": [180, 0, -176], "mean_distance_from_N_to_its_1_nearest_C_Å": [1.317, 1.319, 1.321], "mean_distance_from_N_to_its_4_nearest_Si_Å": [1.875, 1.885, 1.894]}, "charge_+1": {"change_in_formation_energy_meV": [180, 0, -172], "the_same_at_the_conduction_band_meV": [186, 0, -181], "mean_distance_from_N_to_its_1_nearest_C_Å": [1.374, 1.378, 1.381], "mean_distance_from_N_to_its_4_nearest_Si_Å": [1.873, 1.883, 1.893]}, "charge_0": {"change_in_formation_energy_meV": [199, 0, -192], "mean_distance_from_N_to_its_1_nearest_N_Å": [1.389, 1.392, 1.395]}, "(+2/+1)_above_the_valence_band_eV": [0.389, 0.376, 0.363], "(+1/0)_between_different_centres_above_the_valence_band_eV": [0.778, 0.759, 0.739]}, "biaxial_strain_on_(0 0 1)": {"strain_%": [-2.0, -1.0, 0.0, 1.0, 2.0], "stress_GPa": [-13.7, -6.58, 0.0, 6.06, 11.62], "volume_change_per_unit_strain": 1.8, "band_gap_eV": [2.986, 3.073, 3.146, 3.145, 3.042], "rise_of_the_valence_top_beyond_its_mean_slope_meV": [13, 3, 0, 64, 161], "charge_+2": {"change_in_formation_energy_meV": [524, 263, 0, -144, -231], "the_same_at_the_conduction_band_meV": [204, 116, 0, -146, -439], "mean_distance_from_N_to_its_1_nearest_C_Å": [1.311, 1.315, 1.319, 1.323, 1.326], "mean_distance_from_N_to_its_4_nearest_Si_Å": [1.86, 1.872, 1.885, 1.897, 1.91]}, "charge_+1": {"change_in_formation_energy_meV": [558, 285, 0, -225, -417], "the_same_at_the_conduction_band_meV": [398, 212, 0, -226, -521], "mean_distance_from_N_to_its_1_nearest_C_Å": [1.371, 1.375, 1.378, 1.381, 1.384], "mean_distance_from_N_to_its_4_nearest_Si_Å": [1.858, 1.871, 1.883, 1.895, 1.908]}, "charge_0": {"change_in_formation_energy_meV": [556, 278, 0, -270, -529], "mean_distance_from_N_to_its_1_nearest_N_Å": [1.386, 1.388, 1.392, 1.397, 1.401]}, "(+2/+1)_above_the_valence_band_eV": [0.41, 0.399, 0.376, 0.294, 0.19], "(+1/0)_between_different_centres_above_the_valence_band_eV": [0.757, 0.751, 0.759, 0.714, 0.647]}, "uniaxial_stress_along_[1 0 0]_unless_another_is_named": {"strain_%": [-1.0, 0.0, 1.0], "stress_GPa": [-5.12, 0.0, 4.87], "volume_change_per_unit_strain": 0.71, "band_gap_eV": [3.04, 3.146, 3.069], "rise_of_the_valence_top_beyond_its_mean_slope_meV": [55, 0, 50], "charge_+2": {"direction": ["[1 0 0]", null, "[1 1 0]"], "change_in_formation_energy_meV": [131, 0, -76], "the_same_at_the_conduction_band_meV": [-82, 0, -230], "mean_distance_from_N_to_its_1_nearest_C_Å": [1.318, 1.319, 1.319], "mean_distance_from_N_to_its_4_nearest_Si_Å": [1.879, 1.885, 1.89]}, "charge_+1": {"direction": ["[1 0 0]", null, "[1 1 0]"], "change_in_formation_energy_meV": [55, 0, -122], "the_same_at_the_conduction_band_meV": [-51, 0, -199], "mean_distance_from_N_to_its_1_nearest_C_Å": [1.376, 1.378, 1.379], "mean_distance_from_N_to_its_4_nearest_Si_Å": [1.878, 1.883, 1.888]}, "charge_0": {"direction": ["[1 0 0]", null, "[1 1 0]"], "change_in_formation_energy_meV": [-28, 0, -174], "mean_distance_from_N_to_its_1_nearest_N_Å": [1.39, 1.392, 1.394]}, "(+2/+1)_above_the_valence_band_eV": [0.3, 0.376, 0.33], "(+1/0)_between_different_centres_above_the_valence_band_eV": [0.676, 0.759, 0.706]}}, "run_times": ["HSE06 relaxation and search for lower states of the perfect supercell, in the DFT code (400 atoms): 40 s on one H200.", "HSE06 relaxation and search for lower states, in the DFT code, 3 runs (401 atoms): 41 to 68 s each on one H100.", "HSE06 relaxations and searches for lower states under strain of the perfect supercell, in the DFT code, 2 runs (400 atoms): 72 to 78 s each on one H200.", "HSE06 relaxations and searches for lower states under strain of the perfect supercell, in the DFT code, 2 runs (400 atoms): 73 to 140 s each on one H100.", "HSE06 relaxations and searches for lower states under strain, in the DFT code, 3 runs (401 atoms): 285 to 528 s each on one H100.", "DD-r²SCAN relaxation and search for lower states of the perfect supercell, in the DFT code (400 atoms): 55 s on one H200.", "DD-r²SCAN relaxation and search for lower states, in the DFT code, 3 runs (401 atoms): 55 to 177 s each on one H100.", "r²SCAN relaxation and search for lower states of the perfect supercell, in the DFT code (400 atoms): 135 s on 16 vCPUs (AMD EPYC).", "r²SCAN relaxation and search for lower states, in the DFT code, 3 runs (401 atoms): 186 to 1,265 s each on 16 vCPUs (AMD EPYC, AMD EPYC 9755, Intel Xeon)."]}